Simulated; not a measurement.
{"formula": "NH4SbO2", "space_group": "P2_1/c", "property": "effective masses", "method": {"name": "r²SCAN+rVV10 without spin–orbit coupling or phonons, as the bare bands' conductivity masses, averaged over each edge's carriers at 300 K", "program": "The DFT code and BoltzTraP2 26.3.1", "known_error": "In our tests against HSE06 with spin–orbit coupling, r²SCAN's mean masses were 8% off for the electrons of 12 semiconductors and 13% off for the holes of nine, which were mostly too light."}, "notes": ["A carrier's mass is the harmonic mean over directions.", "The distance to the next band is the least at one k-point, among the states within 0.1 eV of the edge.", "Coordinates of k are in the reciprocal axes of the conventional cell.", "The remaining notes are on the crystal's structure and ground state.", "The gap in r²SCAN+rVV10 is typically 20 to 30% too narrow, by our tests."], "structure": {"cell": {"a": 5.283, "b": 4.773, "c": 12.63, "beta": 92.69}, "sites": [["N", "4e", 0.2472, 0.2466, 0.005], ["H", "4e", 0.0916, 0.2489, 0.0525], ["H", "4e", 0.2417, 0.0633, 0.9586], ["H", "4e", 0.2407, 0.0736, 0.4563], ["H", "4e", 0.4148, 0.2495, 0.0508], ["Sb", "4e", 0.2645, 0.724, 0.2485], ["O", "4e", 0.2336, 0.7438, 0.8985], ["O", "4e", 0.3696, 0.1786, 0.7519]], "relaxed_in": "r²SCAN+rVV10", "starting_structure": "a guess, made by putting other elements into another crystal's structure, and relaxing or resizing it with learned potentials"}, "values": {"electron_mass_mₑ": 0.66, "electron_masses_by_direction_mₑ": {"along b": 0.38, "along a": 0.62, "normal to the ab plane": 3.4}, "electron_density_of_states_mass_mₑ": 1.4, "effective_density_of_conduction_states_at_300_K_per_cm3": 4.1e+19, "conduction_bottom_at": "near k = (0.5, 0.36, 0)", "distance_to_the_next_conduction_band_eV": 0.0, "hole_mass_mₑ": 2.0, "hole_masses_by_direction_mₑ": {"along b": 1.3, "at 15° from c": 2.3, "at 15° from the normal to the bc plane": 3.6}, "hole_density_of_states_mass_mₑ": 3.1, "effective_density_of_valence_states_at_300_K_per_cm3": 1.3e+20, "valence_top_at": "near k = (0.23, 0, 0)", "distance_to_the_next_valence_band_eV": 0.01}, "ground_state": {"method": "r²SCAN+rVV10", "program": "dft", "energy_above_hull_meV_per_atom": 0, "magnetic_order": "none"}, "run_times": {"this_property": ["r²SCAN+rVV10 single point with band energies, 7 runs (32 atoms, 32 k-points): from 3 s (bands at 1 k-point) to 30 s (bands at 320 k-points) on 16 vCPUs, summing to 1.8 min.", "BoltzTraP2, band interpolation and Boltzmann transport (32 atoms, 7 bands, 729 irreducible k-points): 26 s on 4 vCPUs (AMD EPYC).", "Together these used 30 vCPU-minutes."]}}